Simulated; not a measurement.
{"series": "Adsorption of RuO4 on hydroxylated HfO₂, beyond DFT", "what_changes": "its form and face", "about": "These values are gathered from the members' own records, and the series may have further members that aren't given here. A pair of members is compared in the methods that have both. The methods disagree on it if two put it in opposite orders, each by more than any stated margin, and it's otherwise too close to tell if one is within that margin. Signs are counted likewise. A percentage is null where the mean size is within the margin. Agreement between methods doesn't show that they're right.", "quantities": [{"quantity": "adsorption energy, in eV", "methods_and_checks": ["Plane-wave PAW DFT, with one adsorbate in a periodic slab's cell. A learned potential proposed the poses, r²SCAN+rVV10 relaxed the best, and the other functionals took its lowest structure, which they relaxed again on metals and left as it was elsewhere, so another form may be lower in them. Each value is for the lowest structure found in which the adsorbate stays whole, counted from the clean slab and the free adsorbate, and is negative for binding. A member that reacted in every start, or in effect in its lowest structure, is missing. Reactions weren't searched for and no barrier was calculated, so a member with no remark on a lower product may be only metastable too. Members can also differ in their cell, as each one's coverage shows, and unlike surfaces in their slab's thickness and in how fully they're ended. The methods beyond DFT are single points on r²SCAN+rVV10's structures. The RPA takes the whole slab and PBEsol's orbitals, and rSE adds renormalised single excitations. A CCSD(T)-corrected value is RPA+rSE's on the slab, or failing that r²SCAN+rVV10's, plus CCSD(T)'s difference from it on a capped cluster."], "members": [{"member": "hydroxylated monoclinic HfO₂(-111), with 2.3 terminal OH and 2.3 bridging OH per nm²", "note": "0.8 per nm²; O bonded to the surface's Hf at 2.14 Å; in r²SCAN+rVV10 its class is unchecked against measurements; in RPA+rSE its class is unchecked against measurements", "RPA+rSE": -1.67, "RPA": -1.21, "r²SCAN+rVV10": -1.52, "rev-vdW-DF2": -1.07, "RPBE-D3": -0.57, "HSE06-D3": -1.19, "ωB97M-V": -1.13}, {"member": "hydroxylated monoclinic HfO₂(001), with 7.6 bridging OH per nm²", "note": "0.9 per nm²; O bonded to the surface's Hf at 2.38 Å, hydrogen-bonded; in r²SCAN+rVV10 its class is unchecked against measurements; in RPA+rSE its class is unchecked against measurements", "RPA+rSE": -0.84, "RPA": -0.48, "r²SCAN+rVV10": -0.76, "rev-vdW-DF2": -0.51, "RPBE-D3": -0.41, "HSE06-D3": -0.69, "ωB97M-V": -0.62}], "agreement": {"margin": 0.05, "all methods": {"on_each_member's_sign": {"agree": 2, "disagree": 0}, "on_each_pair's_order": {"agree": 1, "disagree": 0}}, "RPA against RPA+rSE": {"on_each_member's_sign": {"agree": 2, "disagree": 0}, "on_each_pair's_order": {"agree": 1, "disagree": 0}, "mean_difference": 0.41, "mean_absolute_difference_as_percent_of_the_mean_size": 32.7, "mean_absolute_difference_in_changes_between_members_as_percent_of_their_mean_size": 12.0}, "r²SCAN+rVV10 against RPA+rSE": {"on_each_member's_sign": {"agree": 2, "disagree": 0}, "on_each_pair's_order": {"agree": 1, "disagree": 0}, "mean_difference": 0.115, "mean_absolute_difference_as_percent_of_the_mean_size": 9.2, "mean_absolute_difference_in_changes_between_members_as_percent_of_their_mean_size": 8.4}, "rev-vdW-DF2 against RPA+rSE": {"on_each_member's_sign": {"agree": 2, "disagree": 0}, "on_each_pair's_order": {"agree": 1, "disagree": 0}, "mean_difference": 0.465, "mean_absolute_difference_as_percent_of_the_mean_size": 37.1, "mean_absolute_difference_in_changes_between_members_as_percent_of_their_mean_size": 32.5}, "RPBE-D3 against RPA+rSE": {"on_each_member's_sign": {"agree": 2, "disagree": 0}, "on_each_pair's_order": {"agree": 1, "disagree": 0}, "mean_difference": 0.765, "mean_absolute_difference_as_percent_of_the_mean_size": 61.0, "mean_absolute_difference_in_changes_between_members_as_percent_of_their_mean_size": 80.7}, "HSE06-D3 against RPA+rSE": {"on_each_member's_sign": {"agree": 2, "disagree": 0}, "on_each_pair's_order": {"agree": 1, "disagree": 0}, "mean_difference": 0.315, "mean_absolute_difference_as_percent_of_the_mean_size": 25.1, "mean_absolute_difference_in_changes_between_members_as_percent_of_their_mean_size": 39.8}, "ωB97M-V against RPA+rSE": {"on_each_member's_sign": {"agree": 2, "disagree": 0}, "on_each_pair's_order": {"agree": 1, "disagree": 0}, "mean_difference": 0.38, "mean_absolute_difference_as_percent_of_the_mean_size": 30.3, "mean_absolute_difference_in_changes_between_members_as_percent_of_their_mean_size": 38.6}}}]}